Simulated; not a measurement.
{"formula": "SiP", "space_group": "C2/m", "property": "orbital make-up of the electronic states", "method": {"name": "r²SCAN+rVV10, with Löwdin's projections of the states", "program": "our DFT code", "known_error": "In our tests on 61 crystals, our DFT code and VASP agreed within 0.05 eV on a centre and 1 point on a share nine times in ten, but another choice of orbitals often changes a share by 10 to 60% of itself, and typically moves a centre by 0.1 eV, or by 0.3 for an early metal's d and 0.7 for a metal's p."}, "notes": ["Our DFT code projects the states on free atoms' orbitals, made orthogonal by Löwdin's method, and our own script averages over energy, so counts and shares are approximate.", "A shell's centre is the mean energy of the middle 80% of its filled states, over all its element's atoms, and its marks are the means around their 10% and 90% points. Its count includes its share of the bonds, so a formally empty shell has one too.", "Energies are from the valence-band top, and states are counted down to −17 eV. A shell may have gaps between its marks, so its centre is a mean and needn't be a level. Weight in a distant band can pull a mark far out, and the centre too.", "The shares of the highest filled and the lowest empty state are means over any states that are degenerate with them. Those within 0.3 eV can differ, since a flatter band nearby can outweigh that state.", "The rest of the states lies in shells that aren't named, such as most elements' outer s, or in no orbital, as between the atoms.", "The remaining notes are on the crystal's structure and ground state.", "The gap in r²SCAN+rVV10 is typically 20 to 30% too narrow, by our tests."], "structure": {"cell": {"a": 15.849, "b": 3.522, "c": 9.349, "beta": 107.69}, "sites": [["Si", "4i", 0.0686, 0, 0.0941], ["Si", "4i", 0.2597, 0, 0.7058], ["Si", "4i", 0.3676, 0, 0.5818], ["P", "4i", 0.0426, 0, 0.3226], ["P", "4i", 0.3501, 0, 0.9457], ["P", "4i", 0.3342, 0, 0.329]], "relaxed_in": "r²SCAN+rVV10", "starting_structure": "a guess, made by putting other elements into a known structure and scaling its cell"}, "values": {"filled_shells": {"Si 3p": {"electrons_per_atom": 2.5, "centre_eV": null, "lower_mark_eV": null, "upper_mark_eV": -1.9}, "P 3p": {"electrons_per_atom": 3.6, "centre_eV": -3.55, "lower_mark_eV": -7.8, "upper_mark_eV": -1.4}}, "shares_within_0.3_eV_of_the_valence_band_top_percent": {"P 3p": 65, "Si 3p": 19, "the rest": 16}, "shares_within_0.3_eV_of_the_conduction_band_bottom_percent": {"Si 3p": 40, "P 3p": 26, "the rest": 34}, "shares_of_the_highest_filled_state_percent": {"P 3p": 68, "Si 3p": 17, "the rest": 15}, "shares_of_the_lowest_empty_state_percent": {"Si 3p": 44, "P 3p": 26, "the rest": 30}}, "ground_state": {"method": "r²SCAN+rVV10", "program": "our DFT code", "energy_above_hull_meV_per_atom": 0, "magnetic_order": "none"}, "notes_on_the_results": {"notes": ["Part of Si 3p lies far down, among the s bands, which pull its lower mark down to −11.8 eV, and can pull its centre too, which comes out at −5.19 eV, so neither is given as a value."]}, "run_times": {"this_property": ["Our DFT code, r²SCAN+rVV10 single point with density of states (12 atoms, 147 k-points, 1,792-point k-mesh for the density of states): 46 s on 16 vCPUs (AMD EPYC)."]}}